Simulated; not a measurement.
{"formula": "Ba3Y2MoO9", "space_group": "C2/c", "property": "band gap", "method": {"name": "HSE06, without phonons or spin–orbit coupling, but for the values that name the coupling", "program": "dft", "known_error": "In our tests on 25 oxides of early transition metals to which it gave 2 to 4 eV, HSE06 missed the measured gap, mostly an edge of absorption, by 0.4 eV on average, and was usually too wide."}, "notes": ["Coordinates of k are in the reciprocal axes of the conventional cell."], "values": {"band_gap_eV": 3.38, "gap_type": "indirect", "valence_top_at": "zone-boundary point k = (1, 0, 0)", "conduction_bottom_at": "zone-boundary point k = (0.5, 0.5, 0)", "least_direct_gap_eV": 3.42, "least_direct_gap_at": "zone-boundary point k = (0.5, 0.5, 0)", "band_gap_with_spin_orbit_eV": 3.38}, "structure": {"cell": {"a": 10.475, "b": 5.981, "c": 14.75, "beta": 90.59}, "sites": [["Ba", "4e", 0, 0.0021, 0.25], ["Ba", "8f", 0.1657, 0.4988, 0.4132], ["Y", "8f", 0.1677, 0.4979, 0.6669], ["Mo", "4a", 0, 0, 0], ["O", "4e", 0, 0.4862, 0.25], ["O", "8f", 0.065, 0.2598, 0.5623], ["O", "8f", 0.0895, 0.1951, 0.0837], ["O", "8f", 0.1494, 0.0023, 0.4239], ["O", "8f", 0.23, 0.1955, 0.7338]], "relaxed_in": "r²SCAN", "starting_structure": "a guess, made by putting other elements into another crystal's structure, and relaxing or resizing it with learned potentials"}, "ground_state": {"method": "r²SCAN", "program": "dft", "energy_above_hull_meV_per_atom": 0, "band_gap_eV": 2.43, "magnetic_order": "none"}, "notes_on_the_results": {"notes": ["Spin–orbit coupling doesn't change the gap in r²SCAN on this structure, and so is taken not to change HSE06's."]}, "run_times": {"this_property": ["HSE06 single point with band energies (30 atoms, 30 k-points, bands at 8 k-points): 58 s on 32 vCPUs (AMD EPYC).", "r²SCAN+SOC single point with band energies (30 atoms, 24 k-points, with a search for the band edges over many further k-points): 43 s on 16 vCPUs (AMD EPYC).", "Together these used 42 vCPU-minutes.", "Of these, the runs added for a study of the band edges with spin–orbit coupling (methods run: r²SCAN+SOC) used 11 vCPU-minutes.", "A calculation may also rest on runs that weren't added for it."]}}